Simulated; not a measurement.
{"formula": "BaCuIn2Sn", "space_group": "I4mm", "property": "plasma frequency and Fermi velocity", "method": {"name": "r²SCAN", "program": "The DFT code and BoltzTraP2 26.3.1", "known_error": "In our tests on 28 metals, its plasma frequencies missed the measured ones by 13% in the median and were mostly too high, most of all in the magnets Fe and FeSn, at 1.7 and 2.6 times the measured."}, "notes": ["BoltzTraP2 interpolated the bands from 2616 irreducible k-points. The sums over the Fermi surface are at 300 K, without spin–orbit coupling. The plasma frequency is Drude's, unscreened. All electrons are taken to have one mean free path λ, which isn't calculated. Correlations that make electrons heavier are left out."], "structure": {"cell": {"a": 4.736, "c": 11.811}, "sites": [["Ba", "2a", 0, 0, 0], ["Cu", "2a", 0, 0, 0.3738], ["In", "4b", 0, 0.5, 0.2627], ["Sn", "2a", 0, 0, 0.5976]], "relaxed_in": "r²SCAN", "starting_structure": "a guess, made by putting other elements into another crystal's structure, and relaxing or resizing it with learned potentials"}, "values": {"plasma_frequency_eV": 4.42, "rms_fermi_velocity_1e5_m_per_s": 7.43, "resistivity_times_mean_free_path_1e-16_ohm_m2": 20.1, "lowest_plasma_frequency_eV": 3.23, "highest_plasma_frequency_eV": 4.91, "resistivity_times_mean_free_path_along_best_axis_1e-16_ohm_m2": 17.2, "resistivity_times_mean_free_path_along_worst_axis_1e-16_ohm_m2": 30.3}, "ground_state": {"method": "r²SCAN", "program": "dft", "energy_above_hull_meV_per_atom": 9, "magnetic_order": "none"}, "notes_on_the_results": {"notes": ["The plasma frequency is 4.91 eV in the ab plane and 3.23 along c, with a root mean square of 4.42. On their own k-mesh, these sums have 0.36 states per eV and atom at the Fermi level.", "The resistivity times λ is 17.2 × 10⁻¹⁶ Ω m² in the ab plane and 30.3 along c, with a harmonic mean of 20.1."]}, "run_times": {"this_property": ["r²SCAN single point with band energies, 6 runs (5 atoms, 400 k-points): from 21 s (bands at 65 k-points) to 59 s (bands at 320 k-points) on 4 vCPUs (AMD EPYC), summing to 3.9 min.", "r²SCAN single point with band energies, 3 runs (5 atoms, 400 k-points): from 21 s (bands at 387 k-points) to 48 s (bands at 2,616 k-points) on 16 vCPUs (AMD EPYC), summing to 91 s.", "BoltzTraP2, band interpolation and Boltzmann transport, 5 runs (5 atoms, 4 bands): from 8 s (65 irreducible k-points) to 57 s (2,616 irreducible k-points) on 4 vCPUs (AMD EPYC), summing to 97 s.", "Together these used 46 vCPU-minutes."]}}